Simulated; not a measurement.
{"property": "nucleation of a metal on a surface: a small cluster", "metal": "Ru", "atoms": 2, "substrate": "Si₀.₅Ge₀.₅(100)-(2×1), with one H on each dimer atom", "series": ["Ru clusters on Si₀.₅Ge₀.₅(100)-(2×1), with one H on each dimer atom, by the number of atoms", "Clusters of 2 atoms on Si₀.₅Ge₀.₅(100)-(2×1), with one H on each dimer atom, by the metal", "Clusters of 2 Ru atoms, by the substrate"], "slab": "The slab was cut from the bulk crystal, with 7 atomic layers and an H-capped back. The lowest 2 layers and their H are held. Its cell has 80 atoms. The alloy is one random arrangement, with each layer half Ge and every dimer Si–Ge, whereas Ge gathers at a real face.", "method": "Plane-wave PAW DFT, with a dipole correction, a 2×2 k-mesh shifted off Γ and 0.03 eV of Gaussian smearing, from which the energies are extrapolated to none. r²SCAN+rVV10 (cutoff 510 eV) chose the structures. PBEsol (510 eV) and rev-vdW-DF2 (510 eV) relaxed those again wherever they give a value, with no wider search. All are on r²SCAN+rVV10's lattice. HSE06+D3(BJ) (510 eV) gives single points on r²SCAN+rVV10's structures. In the DFT code each final energy had a search for lower electronic states with collinear spins, which doesn't try every magnetic order. There is no spin–orbit, zero-point or thermal term, and no vibrations were calculated. The free atom is in each method's lowest state, which needn't be the real atom's.", "search": "The learned potentials PET-MAD-S v1.6.0 and PET-OMat-S v1.0.0 (with D3) and a third one relaxed 430 random, grown and altered starts, and any that split or came within 4.3 Å of its periodic image was dropped. r²SCAN+rVV10 at 450 eV on a 1×1 k-mesh shifted off Γ began to relax 8 of their low structures, and went on with 3, of which 1 had the full settings. A potential also chose some of the relaxations' steps, but every structure here ends on DFT's own forces (at most 0.06 eV/Å, or 0.08 in the other relaxed methods).", "definitions": "On the learned potentials most of this metal's clusters break bonds of this surface, so flat and heaped ones aren't compared. The energies are of the lowest structure that was met by relaxing clusters onto the surface, and include any reaction, so the binding against free atoms is only a lower bound. A positive binding is a gain.", "known_errors": "This method missed our own marks against measurements. In r²SCAN+rVV10, dimers' binding on metals had a median error of 47% (0.09 eV; always guessing the measured median gives 34%), too strong in 6 of 14, with the right sign in 10 of 11 changes over 0.1 eV. Lone atoms' binding, nearly all on metals, had a median error of 26% (0.53 eV; always guessing the measured median gives 15%), too strong in 21 of 26, with the right sign in 48 of 62 changes over 0.1 eV. Whether the flat cluster of six is the lower gave the observed wetting in 50 of 59 pairs, and wrongly said 'wets' in 9 and 'does not wet' in 0, while guessing that metals alone are wetted gets 50. No nitride, silica or passivated face was among these. A search of twice the effort from another seed, on 5 random pairs of this sort, ended over 0.1 eV lower for 3 of 10 structures and as much higher for 1 (by at most 0.6 eV, or 4% of that one's binding against free atoms).", "doubts": ["Some of these results are doubtful; see the notes after them."], "energies_eV": {"energy per atom over the bulk metal": {"r²SCAN+rVV10": 2.12, "PBEsol": 1.88, "rev-vdW-DF2": 2.06}, "binding per atom, against free atoms": {"r²SCAN+rVV10": 4.55, "PBEsol": 5.89, "rev-vdW-DF2": 5.1, "HSE06+D3(BJ)": 4.07}}, "structures_in_r²SCAN+rVV10": {"surface_cell_ang": [[11.07, 0.0], [0.0, 11.07]], "lowest": {"shape": "a line", "raised_atoms": 0, "distances_between_neighbours_ang": [3.0], "each_atom's_nearest_in_the_slab_ang": ["Si 2.22, Si 2.38, Si 2.39, Ge 2.53, Ge 2.54", "Si 2.26, Si 2.30, Si 2.48"], "heights_over_the_clean_slab's_highest_atom_but_H_ang": [-1.68, -1.43], "largest_move_of_a_slab_atom_but_H_ang": 0.69, "bader_charge_e": -1.7, "atoms'_Hirshfeld_moments_muB": [0.0, 0.0], "moment_of_the_cell_muB": 0.0, "highest_filled_and_lowest_empty_level_on_the_mesh_from_the_vacuum_eV": [-4.74, -4.2], "binding_within_the_cluster_lifted_off_and_frozen_eV": 1.34, "binding_of_that_frozen_cluster_to_the_slab_eV": 7.76, "distance_to_its_periodic_image_ang": 8.8, "atoms_from_its_middle_ang": ["Ru 0.88 1.20 -0.13", "Ru -0.88 -1.20 0.13"], "nearest_slab_atoms_ang": ["Si -0.17 -0.01 -1.66", "Si 1.41 -1.10 0.22", "Si -1.45 1.35 0.30", "Si 0.18 -2.89 1.60", "Ge 1.33 1.50 -2.60", "Ge 2.71 2.88 -0.69", "Ge -1.76 -1.51 -2.49", "Ge -3.10 -2.83 -0.95", "Ge -1.46 -4.13 0.35", "Si -0.66 3.26 1.56", "Ge 1.15 4.41 0.48", "Ge -3.30 0.57 1.64", "Si 4.18 1.36 0.51"]}}, "states_in_HSE06+D3(BJ)": {"lowest": {"moment_of_the_cell_muB": 0.0, "highest_filled_and_lowest_empty_level_on_the_mesh_from_the_vacuum_eV": [-4.9, -3.95]}, "clean slab": {"band_edges_from_the_vacuum_on_a_2x2_mesh_through_Gamma_eV": [-5.22, -3.4]}}, "lone_adatom": {"in_r²SCAN+rVV10": {"each_atom's_nearest_in_the_slab_ang": ["Si 2.33, Ge 2.56, Si 2.58, Si 2.63"], "heights_over_the_clean_slab's_highest_atom_but_H_ang": [-1.27], "largest_move_of_a_slab_atom_but_H_ang": 0.12, "bader_charge_e": -0.26, "atoms'_Hirshfeld_moments_muB": [1.4], "moment_of_the_cell_muB": 2.0, "highest_filled_and_lowest_empty_level_on_the_mesh_from_the_vacuum_eV": [-4.7, -3.94]}}, "free_atom's_unpaired_electrons": {"r²SCAN+rVV10": 4.0, "PBEsol": 4.0, "rev-vdW-DF2": 4.0, "HSE06+D3(BJ)": 4.0}, "bulk_metal_cohesive_energy_eV": {"r²SCAN+rVV10": 6.67, "PBEsol": 7.77, "rev-vdW-DF2": 7.16}, "clean_slab_in_r²SCAN+rVV10": {"band_edges_from_the_vacuum_on_a_2x2_mesh_through_Gamma_eV": [-5.02, -3.58]}, "notes_on_the_results": {"doubts": ["The lone adatom lies 1.3 Å below the slab's highest atom but H, and so in the surface or a hollow of it.", "An atom of the lowest cluster lies 1.7 Å below the slab's highest atom but H, and so in the surface or a hollow of it.", "The cluster that the energies use lies wholly beneath the slab's top layer, so they say nothing of how the metal binds to this surface or wets it.", "Where a surface reacts, a wider search often finds a lower lone adatom, and this one has had none. So no binding of a lone adatom, or against one, is given.", "On the learned potentials, bonds of the slab parted under 100% of the clusters of four that were let down on it. Such structures are many, so a lower one may well have been missed, for the lone adatom too."]}, "run_times": ["relaxations with a learned potential, and not DFT, 3 runs (81 to 82 atoms): 3 to 7 s each on one shared H100.", "search for a cluster's structures on the learned potential PET-MAD-S v1.6.0, 2 runs (81 to 82 atoms): 449 to 1,210 s each on 8 vCPUs (AMD EPYC).", "search for a cluster's structures on the learned potential PET-OMat-S v1.0.0, 2 runs (81 to 82 atoms): 395 to 891 s each on 8 vCPUs (AMD EPYC).", "r²SCAN+rVV10 points of a first look at a cluster, in the DFT code, 11 runs (81 to 82 atoms): 143 to 735 s each on 8 vCPUs (AMD EPYC 9755).", "r²SCAN+rVV10 points of a first look at a cluster (first steps chosen on PET-MAD-S v1.6.0, corrected to them), in the DFT code, 2 runs (81 to 82 atoms): 195 to 631 s each on 8 vCPUs (AMD EPYC 9755).", "r²SCAN+rVV10 points of a first look at a cluster (first steps chosen on PET-OMat-S v1.0.0, corrected to them), in the DFT code, 3 runs (81 to 82 atoms): 345 to 708 s each on 8 vCPUs (AMD EPYC 9755, Intel Xeon).", "r²SCAN+rVV10 points that relax a cluster (first steps chosen on PET-OMat-S v1.0.0, corrected to them), in the DFT code (82 atoms): 289 s on 8 vCPUs (AMD EPYC 9755).", "r²SCAN+rVV10 points that relax a cluster (first steps chosen on PET-MAD-S v1.6.0, corrected to them), in the DFT code, 2 runs (81 to 82 atoms): 59 to 477 s each on 8 vCPUs (AMD EPYC 9755).", "r²SCAN+rVV10 points that relax a cluster, in the DFT code, 3 runs (81 to 82 atoms): 56 to 118 s each on 8 vCPUs (AMD EPYC, AMD EPYC 9755).", "r²SCAN+rVV10 points that relax a cluster, with the search for lower states, in the DFT code, 2 runs (81 to 82 atoms): 507 to 875 s each on 16 vCPUs (AMD EPYC 9755, Intel Xeon).", "PBEsol points that relax a cluster, with the search for lower states, in the DFT code, 2 runs (81 to 82 atoms): 177 to 2,305 s each on 16 vCPUs (Intel Xeon).", "rev-vdW-DF2 points that relax a cluster, with the search for lower states, in the DFT code, 2 runs (81 to 82 atoms): 181 to 269 s each on 16 vCPUs (AMD EPYC, Intel Xeon).", "HSE06+D3(BJ) single point of a cluster on its slab, with the search for lower states, in the DFT code, 2 runs (81 to 82 atoms): 1,750 to 4,533 s each on 32 vCPUs (AMD EPYC 9755).", "r²SCAN+rVV10 single points of a cluster lifted off its slab, with the search for lower states, in the DFT code (2 atoms): 384 s on 8 vCPUs (AMD EPYC 9755).", "r²SCAN+rVV10 relaxation of a clean slab (80 atoms): 257 s on 16 vCPUs (AMD EPYC 9755).", "test of whether clusters break a slab's bonds, on the learned potential PET-MAD-S v1.6.0 (84 atoms): 306 s on 4 vCPUs (AMD EPYC).", "test of whether clusters break a slab's bonds, on the learned potential PET-OMat-S v1.0.0 (84 atoms): 249 s on 4 vCPUs (AMD EPYC).", "drawing of a cluster's random starts, 5 runs (81 to 83 atoms): 3 to 4 s each on 4 vCPUs (AMD EPYC, Intel Xeon).", "r²SCAN+rVV10 points that relax a cluster, with the search for lower states (first steps chosen on PET-MAD-S v1.6.0, corrected to them), in the DFT code (81 atoms): 328 s on 16 vCPUs (Intel Xeon 6975P-C).", "PBEsol relaxation of a clean slab, 2 runs (80 atoms): 65 to 124 s each on 16 vCPUs (Intel Xeon).", "rev-vdW-DF2 relaxation of a clean slab, 2 runs (80 atoms): 36 to 201 s each on 16 vCPUs (AMD EPYC, AMD EPYC 9755).", "r²SCAN+rVV10 single point of a clean slab, with the search for lower states, in the DFT code (80 atoms): 83 s on 16 vCPUs (AMD EPYC 9R45).", "r²SCAN+rVV10 states of a free atom in the DFT code (1 atoms): 43 s on 8 vCPUs (AMD EPYC).", "r²SCAN+rVV10 relaxation of a bulk metal in the DFT code (2 atoms): 17 s on 8 vCPUs (AMD EPYC).", "r²SCAN+rVV10 single point of a clean slab, for its band edges, in the DFT code (80 atoms): 14 s on 32 vCPUs (AMD EPYC).", "PBEsol single point of a clean slab, with the search for lower states, in the DFT code (80 atoms): 54 s on 16 vCPUs (AMD EPYC).", "PBEsol states of a free atom in the DFT code (1 atoms): 14 s on 8 vCPUs (AMD EPYC).", "PBEsol relaxation of a bulk metal in the DFT code (2 atoms): 10 s on 8 vCPUs (AMD EPYC).", "rev-vdW-DF2 single point of a clean slab, with the search for lower states, in the DFT code (80 atoms): 74 s on 16 vCPUs (AMD EPYC).", "rev-vdW-DF2 states of a free atom in the DFT code (1 atoms): 30 s on 8 vCPUs (AMD EPYC).", "rev-vdW-DF2 relaxation of a bulk metal in the DFT code (2 atoms): 11 s on 8 vCPUs (AMD EPYC).", "HSE06+D3(BJ) single point of a clean slab, with the search for lower states, in the DFT code (80 atoms): 875 s on 32 vCPUs (Intel Xeon).", "HSE06+D3(BJ) states of a free atom in the DFT code (1 atoms): 48 s on 8 vCPUs (AMD EPYC).", "HSE06+D3(BJ) single point of a clean slab, for its band edges, in the DFT code (80 atoms): 74 s on 32 vCPUs (AMD EPYC 9755)."]}